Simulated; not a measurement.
{"series": "Wet etching by H₃O⁺ (hydrolysis), with 3 further water molecules: Si–OSiH₃, with F or OSiH₃ on the centre", "what_changes": "the number of OSiH₃ groups on the centre", "about": "These values are gathered from the members' own records, and the series may have further members that aren't given here. A pair of members is compared in the methods that have both. The methods disagree on it if two put it in opposite orders, each by more than any stated margin, and it's otherwise too close to tell if one is within that margin. Signs are counted likewise. A percentage is null where the mean size is within the margin. Agreement between methods doesn't show that they're right.", "quantities": [{"quantity": "the free-energy barrier at 25 °C, in kJ/mol, as the largest rise from the separate reactants, their complex or an intermediate", "methods_and_checks": ["Each cluster is a free molecule, whose name gives the bond that breaks after a dash, or as atoms 1 and 2 of its SMILES, and one step's rate isn't a film's etch rate. The functionals' values are def2-TZVPD single points by PySCF 2.15.1, in SMD water unless another continuum is named, on B3LYP-D4's structures, which a learned potential proposed, and with B3LYP-D4's vibrations. Any CCSD(T) is Psi4 1.11's DLPNO, with MP2's correction to the basis limit and ωB97M-V's solvation. The separate reactants are the cluster alone, and the etchant with its waters, each at 1 mol/L but for water, which is pure. Every method's barrier is along the path whose top is the lowest found by ωB97M-V, though it may start from a minimum beside that path, and every method's highest free energy is on that same path, which needn't be the lowest by the other methods. These calculations missed their check against measurements. ωB97M-V's barriers are 13 kJ/mol (17%) off on average for molecules in water, and order 49 of 53 clearly different pairs rightly, but its differences are about as far off as the measured ones are large. Against films' etch rates it's 27 kJ/mol (30%) off for Si, Ge and their compounds, and 44 (54%) too low for metals' oxides. It orders only 24 of 35 clear pairs of films rightly, and wrongly makes nitride faster than silica in dilute HF, and Ge slower than Si in H₂O₂.", "H₃O⁺ has to stay beside the bond, and one of its own few waters attacks, so its barrier is probably higher than in a bath. ", "Water's own path also runs in such a bath, so a barrier above water's doesn't mean that this etchant slows the step."], "members": [{"member": "SiF₃–OSiH₃", "note": "Associative.", "PBE0-D3(BJ)": 65.9, "r²SCAN-D4": 60.6, "LC-ωPBE-D3(BJ)": 69.6, "CCSD(T)": 80.5, "ωB97M-V in C-PCM": 93.6}, {"member": "Si(OSiH₃)F₂–OSiH₃", "note": "Associative.", "PBE0-D3(BJ)": 80.3, "r²SCAN-D4": 75.4, "LC-ωPBE-D3(BJ)": 81.2, "CCSD(T)": 90.6, "ωB97M-V in C-PCM": 90.2}, {"member": "Si(OSiH₃)₂F–OSiH₃", "note": "Associative.", "PBE0-D3(BJ)": 90.0, "r²SCAN-D4": 82.5, "LC-ωPBE-D3(BJ)": 86.9, "CCSD(T)": 104.0, "ωB97M-V in C-PCM": 106.9}, {"member": "Si(OSiH₃)₃–OSiH₃", "note": "Associative. Its record lists a doubt.", "PBE0-D3(BJ)": 100.8, "r²SCAN-D4": 98.8, "LC-ωPBE-D3(BJ)": 97.9, "ωB97M-V in C-PCM": 109.3}]}, {"quantity": "the path's highest free energy above the separate reactants at 25 °C, in kJ/mol", "methods_and_checks": ["Each cluster is a free molecule, whose name gives the bond that breaks after a dash, or as atoms 1 and 2 of its SMILES, and one step's rate isn't a film's etch rate. The functionals' values are def2-TZVPD single points by PySCF 2.15.1, in SMD water unless another continuum is named, on B3LYP-D4's structures, which a learned potential proposed, and with B3LYP-D4's vibrations. Any CCSD(T) is Psi4 1.11's DLPNO, with MP2's correction to the basis limit and ωB97M-V's solvation. The separate reactants are the cluster alone, and the etchant with its waters, each at 1 mol/L but for water, which is pure. Every method's barrier is along the path whose top is the lowest found by ωB97M-V, though it may start from a minimum beside that path, and every method's highest free energy is on that same path, which needn't be the lowest by the other methods. These calculations missed their check against measurements. ωB97M-V's barriers are 13 kJ/mol (17%) off on average for molecules in water, and order 49 of 53 clearly different pairs rightly, but its differences are about as far off as the measured ones are large. Against films' etch rates it's 27 kJ/mol (30%) off for Si, Ge and their compounds, and 44 (54%) too low for metals' oxides. It orders only 24 of 35 clear pairs of films rightly, and wrongly makes nitride faster than silica in dilute HF, and Ge slower than Si in H₂O₂.", "H₃O⁺ has to stay beside the bond, and one of its own few waters attacks, so its barrier is probably higher than in a bath. ", "Water's own path also runs in such a bath, so a barrier above water's doesn't mean that this etchant slows the step."], "members": [{"member": "SiF₃–OSiH₃", "PBE0-D3(BJ)": 65.9, "r²SCAN-D4": 60.6, "LC-ωPBE-D3(BJ)": 69.6, "CCSD(T)": 80.5, "ωB97M-V in C-PCM": 93.6}, {"member": "Si(OSiH₃)F₂–OSiH₃", "PBE0-D3(BJ)": 80.3, "r²SCAN-D4": 75.4, "LC-ωPBE-D3(BJ)": 81.2, "CCSD(T)": 90.6, "ωB97M-V in C-PCM": 90.2}, {"member": "Si(OSiH₃)₂F–OSiH₃", "PBE0-D3(BJ)": 90.0, "r²SCAN-D4": 82.5, "LC-ωPBE-D3(BJ)": 86.9, "CCSD(T)": 104.0, "ωB97M-V in C-PCM": 106.9}, {"member": "Si(OSiH₃)₃–OSiH₃", "PBE0-D3(BJ)": 100.8, "r²SCAN-D4": 98.8, "LC-ωPBE-D3(BJ)": 97.9, "ωB97M-V in C-PCM": 109.3}]}]}